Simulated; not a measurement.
{"title": "Electromigration barriers: the divacancy in Al3Ti", "crystal": {"formula": "Al3Ti", "structure": "D022", "space group": "I4/mmm (139)", "r²SCAN conventional cell's edges in Å, and its angles": [3.825, 3.825, 8.561, 90.0, 90.0, 90.0]}, "method": "Plane-wave PAW DFT in our DFT code, in a periodic cell of 108 sites, at the perfect crystal's lattice at 0 K, with no spin–orbit coupling or zero-point energy. The learned potential PET-MAD proposed the starting structures, and gives none of the values. Structures and vibrations are r²SCAN's, without spin, with 0.25 eV of Gaussian smearing and k-points about 0.24 Å⁻¹ apart. Energies are single points on an interpolated mesh that is three times as fine, extrapolated from 0.15 eV of smearing to none, each with a search for lower electronic and magnetic states at 0.39 Å⁻¹. PBEsol and RPBE take those structures, scaled to their own volumes of the crystal. The smooth cutoff's middle is 360 eV in r²SCAN and 360 eV in the others. Each energy is corrected to zero pressure, by r²SCAN's stress and bulk modulus. The vibrations of form 3 were run separately, in 5 minutes on an H100, and aren't among its listed runs.", "lab_check": "This method missed its lab check. The main method differed from the measured values of 12 energies of vacancies' formation and migration by 12% on average; 5 elements' activation energies of self-diffusion by 3% on average; 5 elements' diffusion coefficients at high temperatures by a factor of 6.9 on average (all too low); 7 tracers' activation energies in compounds by 27% on average (5 too high); and 4 tracers' diffusion coefficients in compounds by a factor of 110 on average (all too low). Those are in Al, Co, Cu, Mo, MoSi2, Ni2Si, Ni3Al, NiAl, TiAl and W, and we found no firm value for Ru, Rh or Ir. Only the compounds' tracers were outside our limits. Compounds were taken as exactly stoichiometric, though a slight excess of one element can move their energies by more than these misses.", "our_tests": "In r²SCAN, in five or six crystals of high symmetry, cells of over twice the size moved 24 single defects' formation energies by 2% on average (0.13 eV at most), and 10 vacancies' barriers by 2% (0.08 eV). One of those cells' 9 searches for an interstitial missed its lowest form, by 0.2 eV. Denser k-points moved such energies by under 1% on average, and prefactors by up to threefold. A second search, on another potential, repeated 20 of 20 defects' barriers, and VASP's single points differed on 13 by under 1% on average (0.04 eV at most). A search can still miss a lower form or route. ", "about": "As this defect travels it carries 1 Al atom the other way and 1 Ti atom the other way. A migration barrier is the highest saddle of the lowest route found on which the defect advances without end, over the lowest form that has the same atoms, which needn't lie on that route. How much it carries depends on its number too, so the activation energy adds its formation energy, with atoms taken from or given to the bulk. That is an effective energy at 300 °C, with the chemical potentials that the bulk's single defects set at the exact composition. Rates are from classical harmonic transition-state theory, with the forms in equilibrium with each other, and are poor for barriers under about 0.15 eV. All methods use r²SCAN's vibrations of all the free atoms, in which any mode under 1.0 THz counts as that, but for a saddle's unstable one. Diffusion is that of a walk on the listed hops. A hop with no prefactor of its own takes that of r²SCAN's limiting one, and a form with no vibrations of its own takes the entropy of r²SCAN's lowest. The walk's count of parallel paths can be threefold off. The temperatures stand for a working chip, an accelerated test and the hottest step in making its wiring, at zero pressure. The current's force isn't calculated here. Lengths are in Å, volumes in Å³, charges in e and moments in μB. Bader charges are rough, and are left out where the program found their basins unstable.", "search": {"about": "The potential tried hops of near atoms of either element into an empty site, and of two in a chain where one alone fell back. The defect had to stay within about 5 Å across, with at most three further misplaced atoms or empty sites. It sought no saddle over 7 eV. r²SCAN screened the likely hops by single points, and refined the lowest routes by climbing-image elastic bands.", "on the potential": {"forms": 212, "elastic bands": 484}, "in r²SCAN": {"single points": 27, "relaxations": 7, "elastic bands": 6}}, "effective formation energy of its lowest form, eV": {"r²SCAN": 3.45, "PBEsol": 3.48, "RPBE": 3.09, "spread": "0.39 eV, or 12% of their mean size"}, "binding energy of form 1 against its parts far apart (Al vacancy and Ti vacancy), in eV, positive if bound": {"r²SCAN": 0.41, "PBEsol": 0.36, "RPBE": 0.33}, "supercell": [[-11.474, 0.0, 0.0], [0.0, 11.474, 0.0], [5.737, -5.737, -12.8422]], "perfect crystal, in r²SCAN": {"Al": {"mean Bader charge": -0.3, "mean Bader volume": 16.83}, "Ti": {"mean Bader charge": 0.89, "mean Bader volume": 12.22}}, "forms, with energies over each method's lowest": [{"form": 1, "energy, eV": {"r²SCAN": 0.0, "PBEsol": 0.0, "RPBE": 0.0}, "in r²SCAN": {"parts": [{"part": "Al vacancy", "site's multiplicity and symmetry": "2, 4/mmm", "neighbours": {"Ti": "3 at 2.73", "Al": "4 at 2.85, 4 at 2.88"}, "neighbours in the perfect cell": {"Ti": "4 at 2.70", "Al": "8 at 2.87"}, "neighbours' mean Bader charges": {"Ti": 0.94, "Al": -0.33}}, {"part": "Ti vacancy", "neighbours": {"Al": "2 at 2.51, 1 at 2.55, 8 at 2.91"}, "neighbours in the perfect cell": {"Al": "4 at 2.70, 8 at 2.87"}, "neighbours' mean Bader charges": {"Al": -0.3}}], "the parts' distances from each other": [2.7], "structure": {"elements, in order": "Al80Ti26", "positions": [[-3.7812, -1.9119, -6.4265], [-1.9102, 7.6456, -6.3875], [-0.0157, 7.6489, -4.2812], [0.0045, -1.9075, -6.4194], [1.9125, 7.6462, -6.4116], [-7.4974, 7.7796, -4.2814], [-7.6889, -1.9146, -6.4456], [-5.7371, 7.6067, -6.4279], [-5.7365, 9.5611, -0.0393], [-5.7342, 0.0399, -2.1169], [-3.7817, 9.5616, -2.1342], [-3.9527, -0.1503, -4.2797], [-3.8209, 1.9119, -6.4111], [-1.9117, 0.0135, -6.4123], [-1.9111, 9.566, -0.0181], [-1.9115, 0.0134, -2.1482], [0.0046, 9.566, -2.1418], [0.0087, 0.0101, -4.2807], [0.0019, 1.9122, -6.4205], [1.9113, 0.0067, -6.4147], [-9.5699, 9.5646, -0.0059], [-9.5627, 0.0068, -2.1469], [-7.6895, 9.5592, -2.1162], [-7.5398, -0.1106, -4.2815], [-7.6565, 1.9127, -6.4146], [-5.734, 0.0397, -6.4447], [-1.9171, 5.7418, -8.5395], [-1.9127, -3.8207, -10.6926], [-0.0024, 5.7356, -10.7052], [-5.7394, 1.9202, -0.0058], [-5.7421, 3.8196, -2.1424], [-3.8209, 1.9124, -2.1504], [-3.8251, 3.8403, -4.281], [-3.822, 5.7353, -6.3877], [-1.9085, 3.8199, -6.4156], [1.9098, 5.7388, -8.5586], [1.9089, -3.8213, -10.7019], [3.8257, 5.736, -10.7018], [-1.9145, 1.9149, -0.0024], [-1.9084, 3.8198, -2.146], [0.0017, 1.9123, -2.1406], [0.0176, 3.809, -4.2808], [0.0053, 5.733, -6.4156], [1.913, 3.8229, -6.4208], [-5.7418, 5.7363, -8.5418], [-5.74, -3.8197, -10.6899], [-3.8289, 5.7377, -10.6923], [-9.5601, 1.9107, 0.0087], [-9.561, 3.8227, -2.1405], [-7.6564, 1.9126, -2.1471], [-7.6605, 3.8157, -4.2803], [-7.6624, 5.7364, -6.4129], [-5.7419, 3.8196, -6.4195], [-1.9111, -1.9074, -8.5427], [-1.9112, -0.001, -10.7017], [-0.003, -1.9093, -10.702], [-5.7421, 5.7363, -0.0185], [-5.7379, 7.606, -2.1339], [-3.8219, 5.7348, -2.1737], [1.9039, -1.9096, -8.556], [1.9082, 0.0008, -10.7112], [3.8258, -1.9096, -10.6986], [-1.9172, 5.742, -0.0228], [-1.9103, 7.6458, -2.1739], [0.0055, 5.7332, -2.1455], [-5.7363, -1.9131, -8.5225], [-5.7395, -0.0013, -10.6984], [-3.8295, -1.9096, -10.6899], [-9.5636, 5.7386, -0.0023], [-9.5613, 7.646, -2.15], [-7.6626, 5.7364, -2.1489], [-1.9143, 1.9147, -8.5583], [-1.9111, 3.8273, -10.7052], [-0.0031, 1.9174, -10.7135], [1.9141, 1.9109, -8.5703], [1.9075, 3.8275, -10.7137], [3.8245, 1.9163, -10.711], [-5.7395, 1.9203, -8.5552], [-5.7399, 3.8278, -10.7015], [-3.828, 1.9158, -10.7017], [-3.8306, -3.8183, -8.5304], [-0.0054, -3.8256, -8.5603], [3.8211, -3.8222, -8.5567], [-3.8269, 0.0031, -8.5563], [-1.8966, -1.8978, -4.2803], [0.001, 0.0094, -8.5685], [1.9015, -1.9142, -4.2808], [3.8266, -0.0021, -8.5532], [-7.6472, -0.002, -0.0086], [-5.7357, 1.9229, -4.2812], [-3.8236, 3.8301, -8.5602], [-3.8269, 0.0028, -0.0052], [-1.9403, 1.8912, -4.2804], [0.0004, 3.8241, -8.5663], [0.0006, 0.0092, 0.0074], [1.9365, 1.8873, -4.2808], [3.8157, 3.824, -8.5685], [-7.6581, 3.8236, 0.007], [-5.7526, 5.7214, -4.2811], [-3.8239, 3.8303, -0.0015], [-1.8964, 5.7204, -4.2807], [0.0005, 3.8242, 0.005], [1.9348, 5.7668, -4.2806], [-7.6528, 7.6517, -0.0049], [-3.8312, 7.6557, -0.0307], [-0.0048, 7.6481, -0.0006]]}}}, {"form": 2, "energy, eV": {"r²SCAN": 0.22, "PBEsol": 0.2, "RPBE": 0.23}, "in r²SCAN": {"parts": ["Ti vacancy", "Ti vacancy", {"part": "Ti on Al's site", "site's multiplicity and symmetry": "2, 4/mmm", "moment": 0.65}], "the parts' distances from each other, from an antisite's lattice site": [3.82, 2.7, 2.7]}}, {"form": 3, "energy, eV": {"r²SCAN": 0.22, "PBEsol": 0.12, "RPBE": 0.19}, "in r²SCAN": {"parts": [{"part": "Al vacancy", "site's multiplicity and symmetry": "4, -4m2"}, "Ti vacancy"], "the parts' distances from each other": [2.87], "its vibrations' entropy over form 1's, with thermal expansion, in k": 1.1, "its share of these defects at 300 °C": 0.06}}, {"form": 4, "energy, eV": {"r²SCAN": 0.31, "PBEsol": 0.28, "RPBE": 0.29}, "in r²SCAN": {"parts": ["Ti vacancy", "Ti vacancy", {"part": "Ti on Al's site", "site's multiplicity and symmetry": "2, 4/mmm"}], "the parts' distances from each other, from an antisite's lattice site": [5.41, 2.7, 2.7]}}, {"form": 5, "energy, eV": {"r²SCAN": 1.07, "PBEsol": 1.04, "RPBE": 0.98}, "in r²SCAN": {"parts": [{"part": "Al vacancy", "site's multiplicity and symmetry": "2, 4/mmm"}, {"part": "Al vacancy", "site's multiplicity and symmetry": "2, 4/mmm"}, "Al on Ti's site"], "the parts' distances from each other, from an antisite's lattice site": [3.82, 2.7, 2.7]}}, {"form": 6, "energy, eV": {"r²SCAN": 1.59, "PBEsol": 1.4, "RPBE": 1.37}, "in r²SCAN": {"parts": ["Ti vacancy", "Ti vacancy", {"part": "Ti on Al's site", "site's multiplicity and symmetry": "4, -4m2"}], "the parts' distances from each other, from an antisite's lattice site": [5.06, 2.87, 2.87]}}], "hops, with energies likewise": [{"hop": 1, "from form": 3, "to form": 1, "moves": ["Al goes 2.78 Å along about ⟨201⟩, from Al's site to Al's site"], "saddle, eV": {"r²SCAN": 1.06, "PBEsol": 0.86, "RPBE": 0.88}}, {"hop": 2, "from form": 1, "to form": 5, "moves": ["Al goes 2.17 Å, from Al's site to Ti's site"], "saddle, eV": {"r²SCAN": 1.14, "PBEsol": 1.06, "RPBE": 0.99}}, {"hop": 3, "from form": 1, "to form": 4, "moves": ["Ti goes 2.73 Å along about ⟨1-10⟩, from Ti's site to Al's site"], "saddle, eV": {"r²SCAN": 1.43, "PBEsol": 1.33, "RPBE": 1.29}, "r²SCAN Vineyard prefactor from form 1, THz": 20.0}, {"hop": 4, "from form": 1, "to form": 2, "moves": ["Ti goes 2.57 Å along about ⟨110⟩, from Ti's site to Al's site"], "saddle, eV": {"r²SCAN": 1.47, "PBEsol": 1.34, "RPBE": 1.28}, "r²SCAN Vineyard prefactor from form 1, THz": 15.0}, {"hop": 5, "from form": 3, "to form": 6, "moves": ["Ti goes 2.88 Å along about ⟨20-1⟩, from Ti's site to Al's site"], "saddle, eV": {"r²SCAN": 2.35, "PBEsol": 2.13, "RPBE": 2.09}, "r²SCAN Vineyard prefactor from form 1, THz": 110.0}], "directions": {"in the basal plane": {"the hops in one period of r²SCAN's route, each in some orientation and sense": [3, 3, 1, 1, 1, 1], "limiting hop": {"r²SCAN": 3, "PBEsol": 3, "RPBE": 4}, "migration barrier, eV": {"r²SCAN": 1.43, "PBEsol": 1.33, "RPBE": 1.28, "spread": "0.15 eV, or 11% of their mean size"}, "activation energy, with its formation, eV": {"r²SCAN": 4.88, "PBEsol": 4.81, "RPBE": 4.37, "spread": "0.51 eV, or 11% of their mean size"}, "r²SCAN migration volume": 1.3, "rates": {"r²SCAN unstable mode, i THz": 3.5, "r²SCAN Vineyard prefactor from form 1, in the fixed cell, THz": 20.0, "prefactor with thermal expansion, as used, THz": 30.0, "prefactor in a method with another limiting hop or lowest form, from r²SCAN's vibrations of those, with thermal expansion, as used, THz": {"RPBE": 19.0}, "log10 of the passages over one such saddle each way, per second, over the number of defects in the lowest form": {"100 °C": {"r²SCAN": -5.8, "PBEsol": -4.5, "RPBE": -4.0, "spread": 1.8}, "300 °C": {"r²SCAN": 0.9, "PBEsol": 1.8, "RPBE": 2.0, "spread": 1.1}, "400 °C": {"r²SCAN": 2.8, "PBEsol": 3.5, "RPBE": 3.7, "spread": 0.9}}}, "log10 of the defect's own diffusion coefficient at 300 °C, in cm²/s": {"r²SCAN": -14.5, "PBEsol": -13.7, "RPBE": -13.1}, "limiting saddle, in r²SCAN": {"moving atoms": [{"element": "Ti", "off the straight line": 0.0, "neighbours": {"Al": "4 at 2.66, 2 at 2.90", "Ti": "2 at 3.04"}, "Bader charge": 0.76, "Bader volume": 15.5, "moment": 0.72}], "structure": {"elements, in order": "Al80Ti26", "positions": [[-3.7781, -1.9357, -6.3817], [-1.8584, 7.6914, -6.5315], [-0.0856, 7.5644, -4.2808], [0.0238, -1.8875, -6.4262], [1.9087, 7.6429, -6.3983], [-7.5263, 7.746, -4.2808], [-7.6886, -1.9178, -6.4316], [-5.7136, 7.6027, -6.3817], [-5.7338, 9.5585, -0.056], [-5.7315, 0.0394, -2.1299], [-3.7781, 9.5383, -2.1797], [-3.9213, -0.123, -4.2807], [-3.8182, 1.916, -6.3983], [-1.915, 0.0054, -6.4144], [-1.9095, 9.5813, -0.0021], [-1.915, 0.0055, -2.147], [0.0238, 9.5865, -2.1353], [0.0018, 0.0067, -4.2807], [0.0016, 1.9127, -6.4094], [1.9147, 0.0093, -6.4103], [-9.5682, 9.5662, -0.0098], [-9.5593, 0.0093, -2.1512], [-7.6886, 9.5562, -2.1299], [-7.5499, -0.0994, -4.2807], [-7.6586, 1.91, -6.4103], [-5.7314, 0.0394, -6.4316], [-1.9168, 5.7415, -8.5959], [-1.9127, -3.8185, -10.7054], [-0.0023, 5.7357, -10.7136], [-5.7415, 1.9189, -0.0099], [-5.7618, 3.8009, -2.1353], [-3.8182, 1.916, -2.1632], [-3.7398, 3.9104, -4.2808], [-3.8668, 5.6831, -6.5315], [-1.9143, 3.8014, -6.4413], [1.916, 5.7389, -8.5582], [1.9068, -3.8191, -10.7018], [3.8205, 5.7412, -10.7018], [-1.9142, 1.9087, -0.0032], [-1.9143, 3.8014, -2.1202], [0.0016, 1.9127, -2.152], [-0.0872, 3.9119, -4.2807], [0.0233, 5.739, -6.4413], [1.912, 3.8232, -6.4094], [-5.7565, 5.7342, -8.5594], [-5.7428, -3.8191, -10.6938], [-3.8308, 5.7374, -10.7055], [-9.5641, 1.9148, 0.0005], [-9.5619, 3.8231, -2.152], [-7.6586, 1.91, -2.1511], [-7.656, 3.8228, -4.2807], [-7.6547, 5.7396, -6.4145], [-5.7618, 3.8009, -6.4262], [-1.9095, -1.8927, -8.5595], [-1.9165, 0.0042, -10.7018], [-0.0062, -1.906, -10.7018], [-5.7565, 5.7342, -0.002], [-5.7136, 7.6028, -2.1798], [-3.8668, 5.6831, -2.03], [1.9058, -1.9077, -8.5516], [1.9062, 0.0004, -10.6982], [3.8259, -1.91, -10.69], [-1.9168, 5.7415, 0.0343], [-1.8585, 7.6915, -2.0301], [0.0233, 5.739, -2.1202], [-5.7338, -1.9155, -8.5054], [-5.7393, -0.0012, -10.69], [-3.8302, -1.9064, -10.6938], [-9.558, 5.7389, -0.0033], [-9.5653, 7.6429, -2.1632], [-7.6547, 5.7397, -2.147], [-1.9141, 1.9087, -8.5582], [-1.9111, 3.827, -10.7136], [-0.0058, 1.9179, -10.7098], [1.9098, 1.9148, -8.562], [1.9068, 3.8306, -10.7098], [3.8243, 1.9185, -10.6982], [-5.7415, 1.9189, -8.5516], [-5.7432, 3.831, -10.7018], [-3.8302, 1.9179, -10.7018], [-3.8358, -3.8135, -8.5513], [-0.0003, -3.8249, -8.5676], [3.8215, -3.818, -8.5533], [-3.8313, 0.0032, -8.5533], [-1.8787, -1.9261, -4.2807], [0.0046, 0.0126, -8.5737], [1.8842, -1.9295, -4.2807], [3.8306, -0.0059, -8.5416], [-7.6434, -0.0059, -0.0198], [-5.7198, 1.9405, -4.2807], [-3.8244, 3.825, -8.5676], [-3.8313, 0.0032, -0.0081], [-1.9293, 1.8842, -4.2807], [-0.009, 3.8337, -8.5521], [0.0046, 0.0126, 0.0123], [1.9108, 1.9139, -4.2807], [3.8121, 3.8201, -8.5737], [-7.6618, 3.8201, 0.0123], [-5.7232, 5.7033, -4.2808], [-3.8244, 3.8251, 0.0061], [-2.8462, 6.6709, -4.2808], [-0.009, 3.8337, -0.0094], [1.9405, 5.7539, -4.2807], [-7.6525, 7.656, -0.0081], [-3.8358, 7.6605, -0.0101], [-0.0004, 7.6491, 0.0061]]}}}, "along c": {"the hops in one period of r²SCAN's route, each in some orientation and sense": [5, 5, 1, 1], "limiting hop": {"r²SCAN": 5, "PBEsol": 5, "RPBE": 5}, "migration barrier, eV": {"r²SCAN": 2.35, "PBEsol": 2.13, "RPBE": 2.09, "spread": "0.26 eV, or 12% of their mean size"}, "activation energy, with its formation, eV": {"r²SCAN": 5.8, "PBEsol": 5.6, "RPBE": 5.17, "spread": "0.63 eV, or 11% of their mean size"}, "r²SCAN migration volume": 1.4, "rates": {"r²SCAN unstable mode, i THz": 3.0, "r²SCAN Vineyard prefactor from form 1, in the fixed cell, THz": 110.0, "prefactor with thermal expansion, as used, THz": 170.0, "log10 of the passages over one such saddle each way, per second, over the number of defects in the lowest form": {"100 °C": {"r²SCAN": -17.6, "PBEsol": -14.5, "RPBE": -14.0, "spread": 3.6}, "300 °C": {"r²SCAN": -6.5, "PBEsol": -4.5, "RPBE": -4.1, "spread": 2.4}, "400 °C": {"r²SCAN": -3.4, "PBEsol": -1.7, "RPBE": -1.4, "spread": 2.0}}}, "log10 of the defect's own diffusion coefficient at 300 °C, in cm²/s": {"r²SCAN": -21.2, "PBEsol": -19.4, "RPBE": -18.9}, "limiting saddle, in r²SCAN": {"moving atoms": [{"element": "Ti", "off the straight line": 0.1, "neighbours": {"Al": "1 at 2.57, 1 at 2.59, 1 at 2.61, 1 at 2.65, 1 at 3.09, 1 at 3.10, 1 at 3.24", "Ti": "1 at 2.99"}}], "structure": {"elements, in order": "Al80Ti26", "positions": [[-3.7568, 7.5329, -4.2003], [-1.988, 7.7145, -6.3529], [0.0107, 7.6414, -4.3052], [-0.024, -1.9121, -6.4128], [1.9293, 7.6632, -6.4176], [-7.5466, 7.7551, -4.2932], [-7.6009, -1.9136, -6.4515], [-5.7765, 7.4785, -6.4846], [-5.7373, 9.5645, -0.0439], [-5.7367, 0.0531, -2.1318], [-3.7849, 9.5565, -2.1758], [-3.7234, 0.1416, -4.0852], [-3.7814, 1.9392, -6.4114], [-2.0741, -0.1367, -6.3931], [-1.9114, 9.5641, -0.0038], [-1.862, 0.0233, -2.112], [0.0175, 9.556, -2.1383], [-0.0005, -0.0041, -4.3079], [-0.0333, 1.8531, -6.4288], [1.9288, -0.0228, -6.4228], [-9.5656, 9.5575, -0.0068], [-9.5599, 0.0077, -2.1487], [-7.6946, 9.5616, -2.1281], [-7.5263, -0.1272, -4.3053], [-7.7143, 1.9522, -6.4405], [-5.7993, 0.2199, -6.5609], [-2.0448, 5.8689, -8.5438], [-1.8831, -3.8252, -10.7194], [-0.0103, 5.7357, -10.7038], [-5.7423, 1.9179, 0.0143], [-5.7498, 3.8192, -2.1442], [-3.8071, 1.9598, -2.1064], [-3.8229, 3.8061, -4.275], [-3.7991, 5.635, -6.3889], [-1.8637, 3.8175, -6.4309], [1.8903, 5.7531, -8.563], [1.8977, -3.8177, -10.7048], [3.8124, 5.7324, -10.6999], [-1.9146, 1.9218, 0.0284], [-1.8838, 3.8253, -2.1279], [0.0253, 1.9234, -2.1317], [0.0409, 3.8267, -4.2836], [-0.0263, 5.7715, -6.4346], [1.8618, 3.8256, -6.4328], [-5.6536, 5.7988, -8.6045], [-5.7739, -3.8074, -10.7023], [-3.8198, 5.6904, -10.7315], [-9.5577, 1.9088, 0.0373], [-9.547, 3.8231, -2.1368], [-7.6606, 1.9059, -2.15], [-7.6541, 3.8203, -4.2861], [-7.6878, 5.7003, -6.4344], [-5.7547, 3.8053, -6.4509], [-2.0941, -2.02, -8.5179], [-1.9153, 0.0085, -10.6904], [-0.0197, -1.9048, -10.6818], [-5.7469, 5.7301, 0.0041], [-5.7307, 7.5953, -2.1392], [-3.8105, 5.7029, -2.1324], [1.9023, -1.9226, -8.5624], [1.8982, -0.0059, -10.7005], [3.8241, -1.9042, -10.6851], [-1.913, 5.7313, 0.014], [-1.883, 7.6268, -2.1337], [0.0229, 5.7322, -2.1377], [-5.5426, -2.0353, -8.395], [-5.7491, -0.0008, -10.6879], [-3.8405, -1.8592, -10.6999], [-9.5591, 5.7499, 0.0097], [-9.5594, 7.6404, -2.1523], [-7.6618, 5.7399, -2.1531], [-1.9198, 1.9054, -8.5466], [-1.9023, 3.8247, -10.7046], [-0.0071, 1.9098, -10.708], [1.8844, 1.9076, -8.5664], [1.8949, 3.8279, -10.7123], [3.8064, 1.9175, -10.711], [-5.7579, 1.9508, -8.6288], [-5.7531, 3.83, -10.7189], [-3.8295, 1.9244, -10.7141], [-0.0364, -3.8076, -8.5521], [3.8249, -3.8321, -8.5752], [-4.6663, -1.8281, -5.4422], [-3.8531, 0.0459, -8.5549], [-1.9261, -1.9225, -4.26], [-0.0433, -0.0374, -8.5538], [1.9055, -1.911, -4.2794], [3.8206, -0.0076, -8.5865], [-7.6448, -0.0027, -0.0135], [-5.7459, 1.9022, -4.2902], [-3.815, 3.825, -8.5729], [-3.8314, -0.0045, -0.0278], [-1.8539, 1.9615, -4.2606], [-0.0324, 3.8488, -8.5689], [0.0019, 0.0094, 0.0128], [1.9316, 1.8829, -4.2809], [3.8103, 3.8441, -8.5794], [-7.6613, 3.8229, 0.0215], [-5.7389, 5.7251, -4.2995], [-3.8297, 3.8292, 0.0011], [-1.8743, 5.6871, -4.2804], [0.011, 3.8252, 0.0273], [1.9335, 5.7528, -4.2792], [-7.6368, 7.6552, -0.0269], [-3.8345, 7.6519, -0.031], [-0.0091, 7.6468, -0.0073]]}}}}, "for reference, copper's vacancy, calculated alike": {"migration barrier, eV": {"r²SCAN": 0.81, "PBEsol": 0.82, "RPBE": 0.69}, "activation energy, with its formation, eV": {"r²SCAN": 1.96, "PBEsol": 2.07, "RPBE": 1.68}}, "doubts": ["Some of these results are doubtful; see the notes after them."], "notes_on_the_results": {"doubts": ["The search found other magnetic states, lower by up to 0.04 eV in r²SCAN. Their energies are used, but their structures weren't relaxed again. r²SCAN tends to overstate metals' magnetism."]}, "run_times": ["r²SCAN relaxation of the crystal, and its stresses in each functional, in our DFT code (4 atoms): 47 s on 16 vCPUs (AMD EPYC).", "r²SCAN relaxation in our DFT code, 6 runs (106 to 108 atoms): 7 to 46 s each on 16 vCPUs (AMD EPYC).", "r²SCAN single point, with a search for lower electronic states, in our DFT code (108 atoms): 166 s on 16 vCPUs (AMD EPYC).", "PBEsol single point, with a search for lower electronic states, in our DFT code, 12 runs (106 to 108 atoms): 13 to 23 s each on one H200.", "RPBE single point, with a search for lower electronic states, in our DFT code, 12 runs (106 to 108 atoms): 12 to 24 s each on one H200.", "r²SCAN vibrations in our DFT code, 6 runs (106 to 108 atoms): 11 to 394 s each on one H200.", "search for forms and paths on a learned potential (106 atoms): 4,346 s on 16 vCPUs (AMD EPYC).", "r²SCAN single points on proposed structures in our DFT code, 5 runs (106 atoms): 64 to 144 s each on 16 vCPUs (AMD EPYC).", "r²SCAN climbing-image elastic band in our DFT code, 6 runs (106 atoms): 15 to 34 s each on one H200.", "r²SCAN relaxation in our DFT code, 2 runs (106 atoms): 7 to 13 s each on one H200.", "r²SCAN single point, with a search for lower electronic states, in our DFT code, 10 runs (106 atoms): 18 to 30 s each on one H200.", "r²SCAN single point, with a search for lower electronic states, in our DFT code (106 atoms): 27 s on one H100."]}